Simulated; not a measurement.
{"step": "AlH2I* → AlH2* + I*", "face": "RhAl(110)", "method": "r²SCAN+rVV10 single points in two plane-wave PAW programs, our DFT code and VASP 6.6.1 (at 600 eV, mostly on its GW or hard potentials, with real-space projectors and from a rough start in RPBE), on a saddle and the minima on its two sides, as rev-vdW-DF2 made them from a learned potential's path. They share the slab of 64 atoms, the k-mesh and the smearing. Both values are without spin, so that they can be compared. rev-vdW-DF2 found no moment at the saddle, though r²SCAN may have a lower, magnetic state. The minima needn't be the lowest states of the reactants and products, and a star marks what is adsorbed. This tests the programs, and says nothing of the functional's own error.", "bonded": {"before": "Al to 2 Al and 2 Rh; H to 1 Rh; H to 1 Al", "top": "Al to 2 Al and 2 Rh; H to 1 Rh", "after": "Al to 2 Al and 2 Rh; H to 1 Rh; I to 1 Al and 2 Rh"}, "top_above_the_minimum_before_it_eV": {"our DFT code": 0.165, "VASP": 0.174, "difference": "0.009 eV, 5.3% of their mean size"}, "top_above_the_minimum_after_it_eV": {"our DFT code": 0.979, "VASP": 0.965, "difference": "0.014 eV, 1.4% of their mean size"}, "run_times": ["r²SCAN+rVV10 single point on a slab in our DFT code, with a search for lower electronic states, 3 runs (68 atoms): 67 to 135 s each on 16 vCPUs (AMD EPYC)."]}